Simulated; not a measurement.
{"series": "Paramagnetic pairs with Ta on a site of Hf in Hf₀.₅Zr₀.₅O₂ in hafnia's polar orthorhombic form, with Hf and Zr in alternate (001) planes, at the charge -1", "what_changes": "its partner (a small v is a vacancy)", "about": "These values are gathered from the members' own records, and the series may have further members that aren't given here. A pair of members is compared in the methods that have both. The methods disagree on it if two put it in opposite orders, each by more than any stated margin, and it's otherwise too close to tell if one is within that margin. Signs are counted likewise. A percentage is null where the mean size is within the margin. Agreement between methods doesn't show that they're right.", "quantities": [{"quantity": "the principal hyperfine coupling of ¹⁷⁷Hf, for the shell and along the axis where it's largest in HSE06, in MHz", "methods_and_checks": ["These are calculated by DFT in VASP, in HSE06, a dielectric-dependent PBE0, r²SCAN and PBEsol, all at HSE06's static structure, with no spin–orbit coupling. Even in the hybrids, a small isotropic part can be off by tens of per cent or more for that reason, as each record's tests on radicals show. Each cell has one k-point. For the same spin density a coupling goes as 1/S. Against measured couplings, HSE06's median error in size was 7% for nuclei other than transition-metal guests' own, which passed our check, and 39% for those, which missed it: d³ and d⁵ ions were too small, and the d⁷ and d⁸ ions of Co, Ni and Cu too large."], "members": [{"member": "Al_Hf, S = 1/2", "note": "a small coupling of Zr is rough; the PAW file's error in its metal's a is large", "HSE06": 3.13, "DD-PBE0": 3.2, "r²SCAN": 3.0, "PBEsol": 3.61}, {"member": "Al_Zr, S = 1/2", "note": "a small coupling of Zr is rough; the PAW file's error in its metal's a is large", "HSE06": 18.6, "DD-PBE0": 19.0, "r²SCAN": 18.3, "PBEsol": 20.5}, {"member": "F_O, S = 1/2", "note": "on site 3 of O's 4 kinds (2 Hf and 2 Zr at a mean 2.19 Å in the crystal); a small coupling of Zr is rough; the PAW file's error in its metal's a is large; never the lowest charge", "HSE06": -10.6, "DD-PBE0": -10.4, "r²SCAN": -11.0, "PBEsol": -8.61}, {"member": "Ga_Hf, S = 1/2", "note": "a small coupling of Zr is rough; the PAW file's error in its metal's a is large", "HSE06": 3.26, "DD-PBE0": 3.36, "r²SCAN": 3.22, "PBEsol": 3.97}, {"member": "H_i, S = 1/2", "note": "a small coupling of Zr is rough; the PAW file's error in its metal's a is large", "HSE06": -3.44, "DD-PBE0": -2.87, "r²SCAN": -4.42, "PBEsol": 1.41}, {"member": "La_Hf, S = 1/2", "note": "a small coupling of Zr is rough; the PAW file's error in its metal's a is large", "HSE06": 1.18, "DD-PBE0": 1.32, "r²SCAN": 1.44, "PBEsol": 2.29}, {"member": "La_Zr, S = 1/2", "note": "a small coupling of Zr is rough; the PAW file's error in its metal's a is large", "HSE06": 4.45, "DD-PBE0": 4.52, "r²SCAN": 4.32, "PBEsol": 4.46}, {"member": "N_O, S = 1/2", "note": "on site 3 of O's 4 kinds (2 Hf and 2 Zr at a mean 2.19 Å in the crystal); a small coupling of Zr is rough; the PAW file's error in its metal's a is large", "HSE06": 4.01, "DD-PBE0": 3.88, "r²SCAN": 3.15, "PBEsol": 1.97}, {"member": "Sc_Hf, S = 1/2", "note": "a small coupling of Zr is rough; the PAW file's error in its metal's a is large", "HSE06": 2.88, "DD-PBE0": 2.95, "r²SCAN": 2.78, "PBEsol": 3.35}, {"member": "Y_Hf, S = 1/2", "note": "a small coupling of Zr is rough; the PAW file's error in its metal's a is large", "HSE06": 10.6, "DD-PBE0": 10.5, "r²SCAN": 9.12, "PBEsol": 7.8}, {"member": "Y_Zr, S = 1/2", "note": "a small coupling of Zr is rough; the PAW file's error in its metal's a is large", "HSE06": 4.02, "DD-PBE0": 4.05, "r²SCAN": 3.85, "PBEsol": 3.75}], "agreement": {"margin": 1.0, "all methods": {"on_each_member's_sign": {"agree": 10, "disagree": 1}, "on_each_pair's_order": {"agree": 38, "disagree": 1, "too_close_to_tell": 16}}, "DD-PBE0 against HSE06": {"on_each_member's_sign": {"agree": 11, "disagree": 0}, "on_each_pair's_order": {"agree": 44, "disagree": 0, "too_close_to_tell": 11}, "mean_difference": 0.129, "mean_absolute_difference_as_percent_of_the_mean_size": 2.8, "mean_absolute_difference_in_changes_between_members_as_percent_of_their_mean_size": 2.9}, "r²SCAN against HSE06": {"on_each_member's_sign": {"agree": 11, "disagree": 0}, "on_each_pair's_order": {"agree": 44, "disagree": 0, "too_close_to_tell": 11}, "mean_difference": -0.394, "mean_absolute_difference_as_percent_of_the_mean_size": 7.3, "mean_absolute_difference_in_changes_between_members_as_percent_of_their_mean_size": 7.2}, "PBEsol against HSE06": {"on_each_member's_sign": {"agree": 10, "disagree": 1}, "on_each_pair's_order": {"agree": 38, "disagree": 1, "too_close_to_tell": 16}, "mean_difference": 0.583, "mean_absolute_difference_as_percent_of_the_mean_size": 25.1, "mean_absolute_difference_in_changes_between_members_as_percent_of_their_mean_size": 29.4}}}, {"quantity": "the principal hyperfine coupling of ¹⁷O, for the shell and along the axis where it's largest in HSE06, in MHz", "methods_and_checks": ["These are calculated by DFT in VASP, in HSE06, a dielectric-dependent PBE0, r²SCAN and PBEsol, all at HSE06's static structure, with no spin–orbit coupling. Even in the hybrids, a small isotropic part can be off by tens of per cent or more for that reason, as each record's tests on radicals show. Each cell has one k-point. For the same spin density a coupling goes as 1/S. Against measured couplings, HSE06's median error in size was 7% for nuclei other than transition-metal guests' own, which passed our check, and 39% for those, which missed it: d³ and d⁵ ions were too small, and the d⁷ and d⁸ ions of Co, Ni and Cu too large."], "members": [{"member": "Al_Hf, S = 1/2", "note": "a small coupling of Zr is rough; the PAW file's error in its metal's a is large", "HSE06": -8.64, "DD-PBE0": -8.61, "r²SCAN": -11.9, "PBEsol": -6.82}, {"member": "Al_Zr, S = 1/2", "note": "a small coupling of Zr is rough; the PAW file's error in its metal's a is large", "HSE06": -8.85, "DD-PBE0": -8.91, "r²SCAN": -12.4, "PBEsol": -7.62}, {"member": "F_O, S = 1/2", "note": "on site 3 of O's 4 kinds (2 Hf and 2 Zr at a mean 2.19 Å in the crystal); a small coupling of Zr is rough; the PAW file's error in its metal's a is large; never the lowest charge", "HSE06": -21.1, "DD-PBE0": -21.3, "r²SCAN": -27.7, "PBEsol": -19.6}, {"member": "Ga_Hf, S = 1/2", "note": "a small coupling of Zr is rough; the PAW file's error in its metal's a is large", "HSE06": 8.46, "DD-PBE0": 8.15, "r²SCAN": 3.82, "PBEsol": 7.45}, {"member": "H_i, S = 1/2", "note": "a small coupling of Zr is rough; the PAW file's error in its metal's a is large", "HSE06": -12.8, "DD-PBE0": -12.9, "r²SCAN": -17.4, "PBEsol": -12.5}, {"member": "La_Hf, S = 1/2", "note": "a small coupling of Zr is rough; the PAW file's error in its metal's a is large", "HSE06": 9.89, "DD-PBE0": 9.57, "r²SCAN": 5.25, "PBEsol": 8.5}, {"member": "La_Zr, S = 1/2", "note": "a small coupling of Zr is rough; the PAW file's error in its metal's a is large", "HSE06": 8.13, "DD-PBE0": 7.77, "r²SCAN": 3.42, "PBEsol": 7.04}, {"member": "N_O, S = 1/2", "note": "on site 3 of O's 4 kinds (2 Hf and 2 Zr at a mean 2.19 Å in the crystal); a small coupling of Zr is rough; the PAW file's error in its metal's a is large", "HSE06": -8.45, "DD-PBE0": -8.56, "r²SCAN": -12.2, "PBEsol": -7.59}, {"member": "Sc_Hf, S = 1/2", "note": "a small coupling of Zr is rough; the PAW file's error in its metal's a is large", "HSE06": 8.3, "DD-PBE0": 7.99, "r²SCAN": 3.84, "PBEsol": 7.24}, {"member": "Y_Hf, S = 1/2", "note": "a small coupling of Zr is rough; the PAW file's error in its metal's a is large", "HSE06": -7.78, "DD-PBE0": -8.02, "r²SCAN": -8.87, "PBEsol": -7.73}, {"member": "Y_Zr, S = 1/2", "note": "a small coupling of Zr is rough; the PAW file's error in its metal's a is large", "HSE06": 8.31, "DD-PBE0": 7.96, "r²SCAN": 3.64, "PBEsol": 7.2}], "agreement": {"margin": 1.0, "all methods": {"on_each_member's_sign": {"agree": 11, "disagree": 0}, "on_each_pair's_order": {"agree": 43, "disagree": 0, "too_close_to_tell": 12}}, "DD-PBE0 against HSE06": {"on_each_member's_sign": {"agree": 11, "disagree": 0}, "on_each_pair's_order": {"agree": 43, "disagree": 0, "too_close_to_tell": 12}, "mean_difference": -0.212, "mean_absolute_difference_as_percent_of_the_mean_size": 2.2, "mean_absolute_difference_in_changes_between_members_as_percent_of_their_mean_size": 1.3}, "r²SCAN against HSE06": {"on_each_member's_sign": {"agree": 11, "disagree": 0}, "on_each_pair's_order": {"agree": 44, "disagree": 0, "too_close_to_tell": 11}, "mean_difference": -4.18, "mean_absolute_difference_as_percent_of_the_mean_size": 41.5, "mean_absolute_difference_in_changes_between_members_as_percent_of_their_mean_size": 11.3}, "PBEsol against HSE06": {"on_each_member's_sign": {"agree": 11, "disagree": 0}, "on_each_pair's_order": {"agree": 43, "disagree": 0, "too_close_to_tell": 12}, "mean_difference": 0.00909, "mean_absolute_difference_as_percent_of_the_mean_size": 10.3, "mean_absolute_difference_in_changes_between_members_as_percent_of_their_mean_size": 11.3}}}, {"quantity": "the principal hyperfine coupling of ⁹¹Zr, for the shell and along the axis where it's largest in HSE06, in MHz", "methods_and_checks": ["These are calculated by DFT in VASP, in HSE06, a dielectric-dependent PBE0, r²SCAN and PBEsol, all at HSE06's static structure, with no spin–orbit coupling. Even in the hybrids, a small isotropic part can be off by tens of per cent or more for that reason, as each record's tests on radicals show. Each cell has one k-point. For the same spin density a coupling goes as 1/S. Against measured couplings, HSE06's median error in size was 7% for nuclei other than transition-metal guests' own, which passed our check, and 39% for those, which missed it: d³ and d⁵ ions were too small, and the d⁷ and d⁸ ions of Co, Ni and Cu too large."], "members": [{"member": "Al_Hf, S = 1/2", "note": "a small coupling of Zr is rough; the PAW file's error in its metal's a is large", "HSE06": -8.01, "DD-PBE0": -7.36, "r²SCAN": -6.33, "PBEsol": -7.3}, {"member": "Al_Zr, S = 1/2", "note": "a small coupling of Zr is rough; the PAW file's error in its metal's a is large", "HSE06": -3.9, "DD-PBE0": -3.92, "r²SCAN": -2.31, "PBEsol": -3.18}, {"member": "F_O, S = 1/2", "note": "on site 3 of O's 4 kinds (2 Hf and 2 Zr at a mean 2.19 Å in the crystal); a small coupling of Zr is rough; the PAW file's error in its metal's a is large; never the lowest charge", "HSE06": 21.8, "DD-PBE0": 25.9, "PBEsol": 21.9}, {"member": "Ga_Hf, S = 1/2", "note": "a small coupling of Zr is rough; the PAW file's error in its metal's a is large", "HSE06": -8.98, "DD-PBE0": -7.96, "r²SCAN": -6.79, "PBEsol": -7.48}, {"member": "H_i, S = 1/2", "note": "a small coupling of Zr is rough; the PAW file's error in its metal's a is large", "HSE06": -10.6, "DD-PBE0": -11.1, "r²SCAN": -8.55, "PBEsol": -8.85}, {"member": "La_Hf, S = 1/2", "note": "a small coupling of Zr is rough; the PAW file's error in its metal's a is large", "HSE06": -9.01, "DD-PBE0": -8.91, "r²SCAN": -7.67, "PBEsol": -8.42}, {"member": "La_Zr, S = 1/2", "note": "a small coupling of Zr is rough; the PAW file's error in its metal's a is large", "HSE06": -7.66, "DD-PBE0": -7.72, "r²SCAN": -6.77, "PBEsol": -8.27}, {"member": "N_O, S = 1/2", "note": "on site 3 of O's 4 kinds (2 Hf and 2 Zr at a mean 2.19 Å in the crystal); a small coupling of Zr is rough; the PAW file's error in its metal's a is large", "HSE06": -13.2, "DD-PBE0": -13.2, "r²SCAN": -11.2, "PBEsol": -12.3}, {"member": "Sc_Hf, S = 1/2", "note": "a small coupling of Zr is rough; the PAW file's error in its metal's a is large", "HSE06": -9.78, "DD-PBE0": -9.28, "r²SCAN": -7.77, "PBEsol": -8.43}, {"member": "Y_Hf, S = 1/2", "note": "a small coupling of Zr is rough; the PAW file's error in its metal's a is large", "HSE06": -7.71, "DD-PBE0": -6.2, "r²SCAN": -4.12, "PBEsol": -2.42}, {"member": "Y_Zr, S = 1/2", "note": "a small coupling of Zr is rough; the PAW file's error in its metal's a is large", "HSE06": -9.89, "DD-PBE0": -10.2, "r²SCAN": -9.17, "PBEsol": -10.8}]}]}